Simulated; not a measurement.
{"property": "segregation of a dopant, solute or vacancy to a planar fault", "host": "W", "host_structure": "bcc", "fault": "top of the slip by 1/2[1 -1 1] on (1 1 0)", "guest": "Au on a site of W", "series": ["Guests on sites of W at the top of the slip by 1/2[1 -1 1] on (1 1 0) in bcc W"], "definition": "A segregation energy is that of the cell with the guest at a site, less that with it at the reference, 10.2 Å from the fault's middle. A negative one means that the fault binds the guest. The crystal has slipped by 0.50 of the vector, where its energy is highest, so a negative one lowers the barrier to slip.", "method": "r²SCAN, with plane waves and PAW, in a fixed periodic cell of 120 sites, in which the faults lie 23 Å apart and the guest 9.0 Å from its images. The learned potential PET-MAD, which knows no charge, relaxed 15 starts, with the guest or its neighbours pushed off each site. r²SCAN relaxed every atom, from each ideal site, keeping each start's symmetry, with each atomic plane's centre held sideways. The plane waves faded out smoothly about a cutoff of 420 eV, with Gaussian smearing of 0.2 eV, and energies are taken to zero width. It was relaxed on 4×3×1 k-points, and its energy is on 7×6×2 (generalised). The DFT code's search for lower electronic states ran on each final structure, on the coarser mesh, and included magnetic ones. PBEsol and RPBE repeated the main sites as single points on r²SCAN's structures, at 330 and 330 eV. The structures were scaled by 0.995 for PBEsol and 1.009 for RPBE, which brings the pure host to that functional's own volume. There is no spin–orbit coupling, and no vibration or temperature. Neighbours are listed out to 3.35 Å, or to 1.22 times the nearest one's distance if that is more.", "known_errors": "These segregation energies haven't been checked against measurements. Wider or longer cells, or denser k-meshes, moved the energies of ten substitutional solutes in nonmagnetic elemental metals by 0.005 eV (5%) on average, and at most by 0.02. Larger cells weren't tried in compounds. A search with three times the starts and no symmetry changed one of 13 cases drawn at random, none of them an interstitial, by over 0.01 eV. That was Ni in TiN, by 0.06, which can leave its site in several directions. A metal's expansion is an estimate, corrected by the finer mesh's stress and a guessed stiffness, and can differ by 0.05 Å from its relaxed structure's.", "doubts": ["Some of these results are doubtful; see the notes after them."], "segregation_energy_on_the_site_nearest_the_fault's_middle_eV": {"r2SCAN": -1.308, "PBEsol": -1.228, "RPBE": -1.192}, "agreement": "The methods agree on the sign. They span 0.116, or 9% of their mean size.", "sites": [{"height_ang": -1.22, "segregation_energy_eV": {"r2SCAN": -1.308, "PBEsol": -1.228, "RPBE": -1.192}, "r2SCAN": {"without_the_guest": {"neighbours_ang": "6 W at 2.744, 2 W at 2.796, 4 W at 3.169", "bader_charge_e": 0.0}, "neighbours_ang": "2 W at 2.774, 4 W at 2.790, 1 W at 2.826, 1 W at 2.831, 4 W at 3.129", "move_off_the_site_ang": 0.0, "bader_charge_e": -1.06, "segregation_on_the_coarser_mesh_eV": -1.326}}, {"height_ang": -3.46, "segregation_energy_eV": {"r2SCAN": -0.276, "PBEsol": -0.227, "RPBE": -0.229}, "r2SCAN": {"without_the_guest": {"neighbours_ang": "2 W at 2.738, 6 W at 2.744, 2 W at 3.164, 4 W at 3.169", "bader_charge_e": 0.0}, "neighbours_ang": "3 W at 2.789, 3 W at 2.795, 2 W at 2.822, 2 W at 3.080, 1 W at 3.136, 1 W at 3.143, 2 W at 3.176", "move_off_the_site_ang": 0.06, "bader_charge_e": -1.07, "segregation_on_the_coarser_mesh_eV": -0.256}}, {"height_ang": -5.69, "segregation_energy_eV": {"r2SCAN": 0.045}, "r2SCAN": {"without_the_guest": {"neighbours_ang": "2 W at 2.738, 6 W at 2.744, 4 W at 3.166, 2 W at 3.169", "bader_charge_e": 0.0}, "neighbours_ang": "3 W at 2.789, 4 W at 2.793, 1 W at 2.798, 5 W at 3.136, 1 W at 3.142", "move_off_the_site_ang": 0.01, "bader_charge_e": -1.07, "segregation_on_the_coarser_mesh_eV": 0.062}}, {"height_ang": -7.93, "segregation_energy_eV": {"r2SCAN": 0.033}, "r2SCAN": {"without_the_guest": {"neighbours_ang": "8 W at 2.745, 6 W at 3.169", "bader_charge_e": 0.0}, "neighbours_ang": "2 W at 2.789, 4 W at 2.795, 2 W at 2.799, 1 W at 3.131, 3 W at 3.138, 2 W at 3.141", "move_off_the_site_ang": 0.01, "bader_charge_e": -1.07, "segregation_on_the_coarser_mesh_eV": 0.065}}, {"height_ang": -10.18, "role": "the reference", "stands_at_eV": 0.0, "r2SCAN": {"without_the_guest": {"neighbours_ang": "8 W at 2.744, 6 W at 3.169", "bader_charge_e": 0.0}, "neighbours_ang": "2 W at 2.790, 5 W at 2.795, 1 W at 2.800, 1 W at 3.130, 3 W at 3.137, 2 W at 3.142", "move_off_the_site_ang": 0.01, "bader_charge_e": -1.07}}], "change_in_the_fault's_energy_for_each_percent_of_those_sites_mJ_per_m2": {"about": "It's an estimate for dilute guests spread at random, with no segregation. One part sums the energies on the 6 atomic planes of W nearest the fault, and is uncertain by about 4.5, from the reference alone. The other is from the clean fault's energies in the DFT code under biaxial strains of ±2%, as each per cent changes the lattice by +0.031%, taken as alike along all axes.", "r2SCAN": -68.9, "its_parts": {"from_the_sites": -69.4, "from_the_lattice": 0.6}}, "relaxation_volume_at_the_reference_from_the_cell's_pressure_r2SCAN_ang3": 1.5, "clean_fault_r2SCAN": {"energy_mJ_per_m2": 1942, "expansion_along_the_normal_ang": 0.18, "volume_for_each_site_ang3": 16.04}, "perfect_crystal_r2SCAN": {"space_group": "Im-3m (229)", "unstrained_cell_to_which_the_indices_refer": {"a_ang": 3.169, "b_ang": 3.169, "c_ang": 3.169, "alpha": 90.0, "beta": 90.0, "gamma": 90.0}, "bulk_modulus_at_fixed_shape_and_sites_GPa": 319}, "structures_r2SCAN": {"about": "The atoms are those nearest the guest, in Å from it, with z along the fault's normal.", "cell_ang": [[7.318, -5.175, 0.0], [1.83, 10.35, 0.0], [0.457, -1.294, 22.59]], "at_a_height_of_-1.22_ang": ["Au 0.000 0.000 0.000", "W 0.931 1.312 -2.260", "W -0.931 -1.314 -2.260", "W 2.788 -0.008 0.053", "W 1.387 -0.013 2.420", "W -2.789 0.003 0.049", "W -1.391 0.012 2.420", "W -0.936 2.666 -0.003", "W 0.935 -2.672 -0.005", "W -1.798 -2.560 -0.006", "W 1.798 2.561 -0.006", "W -1.808 1.274 -2.214", "W 1.807 -1.276 -2.214", "W 0.480 2.613 2.455", "W -0.481 -2.615 2.454", "W 2.276 -2.560 2.419", "W -2.274 2.561 2.424", "W 0.000 0.000 -4.478", "W 3.661 1.289 -2.238", "W -3.662 -1.293 -2.239", "W -3.659 2.590 -0.024", "W -0.007 3.885 -2.241", "W 0.006 -3.887 -2.241", "W 3.208 2.590 2.423", "W -3.208 -2.594 2.425", "W 4.122 0.002 2.465", "W 0.459 -1.289 4.666", "W -0.459 1.287 4.667"], "at_the_reference": ["Au 0.000 0.000 0.000", "W -0.935 2.626 0.000", "W 2.792 -0.008 0.000", "W 0.930 1.313 -2.283", "W 0.928 -2.636 0.001", "W 0.930 1.312 2.285", "W -0.937 -1.322 -2.280", "W -2.797 -0.002 0.002", "W -0.936 -1.321 2.284", "W 1.808 2.555 0.000", "W -1.813 1.276 -2.218", "W 1.808 -1.284 -2.218", "W -1.814 -2.563 0.000", "W -1.815 1.277 2.225", "W 1.809 -1.285 2.224", "W -0.005 3.881 -2.242", "W 3.661 1.288 -2.242", "W 3.656 -2.592 0.001", "W -0.004 3.880 2.248", "W 3.661 1.289 2.248", "W -0.003 -0.004 -4.489", "W -3.667 -1.297 -2.242", "W -0.001 -3.889 -2.241", "W -0.003 -0.004 4.491", "W -0.002 -3.889 2.247", "W -3.666 -1.297 2.247"]}, "notes_on_the_results": {"doubts": ["The two farthest sites differ by 0.033 eV, or 3% of the largest energy near the fault, so the reference is that uncertain."]}, "run_times": ["r²SCAN relaxation of the perfect crystal, in the DFT code (1 atoms): 11 s on 8 vCPUs (AMD EPYC).", "r²SCAN single points of the perfect crystal, in the DFT code (10 atoms): 65 s on 8 vCPUs (AMD EPYC).", "r²SCAN relaxations and single points along a slip, in the DFT code (10 atoms): 634 s on 16 vCPUs (AMD EPYC).", "a search of a guest's sites and forms on the learned potential PET-MAD (120 atoms): 51 s on 16 vCPUs (AMD EPYC).", "r²SCAN runs of the wide cell without a guest, in the DFT code, 2 runs (120 atoms): 463 to 864 s each on 16 vCPUs (AMD EPYC, AMD EPYC 9755).", "r²SCAN relaxation and single point of a guest at one site, in the DFT code, 5 runs (120 atoms): 2,344 to 3,341 s each on 16 vCPUs (AMD EPYC 9755, Intel Xeon, Intel Xeon 6975P-C).", "PBEsol search for the perfect crystal's volume, in the DFT code (1 atoms): 5 s on 8 vCPUs (AMD EPYC).", "PBEsol single points on r²SCAN's structures, in the DFT code, 3 runs (120 atoms): 754 to 1,261 s each on 16 vCPUs (Intel Xeon 6975P-C, Intel Xeon Platinum 8488C).", "RPBE search for the perfect crystal's volume, in the DFT code (1 atoms): 5 s on 8 vCPUs (AMD EPYC).", "RPBE single points on r²SCAN's structures, in the DFT code, 3 runs (120 atoms): 911 to 1,038 s each on 16 vCPUs (AMD EPYC 9755, Intel Xeon 6975P-C)."]}